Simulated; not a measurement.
{"series": "Diffusion of S along grain boundaries of W (bcc)", "what_changes": "the boundary", "about": "These values are gathered from the members' own records, and the series may have further members that aren't given here. A pair of members is compared in the methods that have both. The methods disagree on it if two put it in opposite orders, each by more than any stated margin, and it's otherwise too close to tell if one is within that margin. Signs are counted likewise. A percentage is null where the mean size is within the margin. Agreement between methods doesn't show that they're right.", "quantities": [{"quantity": "activation energy in the easiest direction, in eV", "methods_and_checks": ["r²SCAN forms and saddles in the DFT code, from a learned potential's search, with the other methods as single points on those structures, scaled to their own lattices. They're at 0 K, with one defect in a small periodic cell. Each activation energy counts from the lowest state in its own cell, so a boundary that binds the mover can have a higher one than the crystal and still carry more. H, B, C, N and O were made to travel only as interstitials. This sort missed its lab check, of activation energies in metals. Differences between guests in one metal were off by 0.41 eV, or 148% of their measured size. Differences between metals' self-diffusion were off by 0.50 eV, or 54% of their measured size. Most guests' measurements are of the triple product, which includes segregation, and were compared with the route's top over the guest in the perfect crystal. The median of three of our higher-energy boundaries stood for a polycrystal. Each was taken in its easiest direction, though a real polycrystal needs the harder ones too."], "members": [{"member": "Σ3 (112)[1-10] symmetric tilt boundary", "r²SCAN": 2.88, "PBEsol": 2.97, "RPBE": 2.78}, {"member": "Σ5 (310)[001] symmetric tilt boundary", "r²SCAN": 1.84, "PBEsol": 1.7, "RPBE": 1.6}, {"member": "Σ3 (111)[1-10] symmetric tilt boundary", "r²SCAN": 2.25, "PBEsol": 2.39, "RPBE": 2.13}, {"member": "Σ9 (114)[1-10] symmetric tilt boundary", "r²SCAN": 1.44, "PBEsol": 1.4, "RPBE": 1.34}, {"member": "Σ5 (210)[001] symmetric tilt boundary", "r²SCAN": 1.48, "PBEsol": 1.45, "RPBE": 1.41}], "agreement": {"margin": 0.05, "all methods": {"on_each_member's_sign": {"agree": 5, "disagree": 0}, "on_each_pair's_order": {"agree": 9, "disagree": 0, "too_close_to_tell": 1}}, "PBEsol against r²SCAN": {"on_each_member's_sign": {"agree": 5, "disagree": 0}, "on_each_pair's_order": {"agree": 9, "disagree": 0, "too_close_to_tell": 1}, "mean_difference": 0.004, "mean_absolute_difference_as_percent_of_the_mean_size": 4.4, "mean_absolute_difference_in_changes_between_members_as_percent_of_their_mean_size": 18.9}, "RPBE against r²SCAN": {"on_each_member's_sign": {"agree": 5, "disagree": 0}, "on_each_pair's_order": {"agree": 9, "disagree": 0, "too_close_to_tell": 1}, "mean_difference": -0.126, "mean_absolute_difference_as_percent_of_the_mean_size": 6.4, "mean_absolute_difference_in_changes_between_members_as_percent_of_their_mean_size": 9.9}}}, {"quantity": "segregation energy of the lowest state, in eV (negative where it's bound)", "methods_and_checks": ["r²SCAN forms and saddles in the DFT code, from a learned potential's search, with the other methods as single points on those structures, scaled to their own lattices. They're at 0 K, with one defect in a small periodic cell. Each activation energy counts from the lowest state in its own cell, so a boundary that binds the mover can have a higher one than the crystal and still carry more. H, B, C, N and O were made to travel only as interstitials. This sort missed its lab check, of activation energies in metals. Differences between guests in one metal were off by 0.41 eV, or 148% of their measured size. Differences between metals' self-diffusion were off by 0.50 eV, or 54% of their measured size. Most guests' measurements are of the triple product, which includes segregation, and were compared with the route's top over the guest in the perfect crystal. The median of three of our higher-energy boundaries stood for a polycrystal. Each was taken in its easiest direction, though a real polycrystal needs the harder ones too."], "members": [{"member": "Σ3 (112)[1-10] symmetric tilt boundary", "r²SCAN": -0.74, "PBEsol": -0.55, "RPBE": -0.56}, {"member": "Σ5 (310)[001] symmetric tilt boundary", "r²SCAN": -3.02, "PBEsol": -2.76, "RPBE": -2.57}, {"member": "Σ3 (111)[1-10] symmetric tilt boundary", "r²SCAN": -3.16, "PBEsol": -2.77, "RPBE": -2.67}, {"member": "Σ9 (114)[1-10] symmetric tilt boundary", "r²SCAN": -3.71, "PBEsol": -3.29, "RPBE": -3.22}, {"member": "Σ5 (210)[001] symmetric tilt boundary", "r²SCAN": -3.61, "PBEsol": -3.15, "RPBE": -3.12}], "agreement": {"margin": 0.05, "all methods": {"on_each_member's_sign": {"agree": 5, "disagree": 0}, "on_each_pair's_order": {"agree": 9, "disagree": 0, "too_close_to_tell": 1}}, "PBEsol against r²SCAN": {"on_each_member's_sign": {"agree": 5, "disagree": 0}, "on_each_pair's_order": {"agree": 9, "disagree": 0, "too_close_to_tell": 1}, "mean_difference": 0.344, "mean_absolute_difference_as_percent_of_the_mean_size": 12.1, "mean_absolute_difference_in_changes_between_members_as_percent_of_their_mean_size": 10.7}, "RPBE against r²SCAN": {"on_each_member's_sign": {"agree": 5, "disagree": 0}, "on_each_pair's_order": {"agree": 10, "disagree": 0}, "mean_difference": 0.42, "mean_absolute_difference_as_percent_of_the_mean_size": 14.7, "mean_absolute_difference_in_changes_between_members_as_percent_of_their_mean_size": 10.1}}}, {"quantity": "activation energy in the easiest direction less the perfect crystal's, in eV", "methods_and_checks": ["r²SCAN forms and saddles in the DFT code, from a learned potential's search, with the other methods as single points on those structures, scaled to their own lattices. They're at 0 K, with one defect in a small periodic cell. Each activation energy counts from the lowest state in its own cell, so a boundary that binds the mover can have a higher one than the crystal and still carry more. H, B, C, N and O were made to travel only as interstitials. This sort missed its lab check, of activation energies in metals. Differences between guests in one metal were off by 0.41 eV, or 148% of their measured size. Differences between metals' self-diffusion were off by 0.50 eV, or 54% of their measured size. Most guests' measurements are of the triple product, which includes segregation, and were compared with the route's top over the guest in the perfect crystal. The median of three of our higher-energy boundaries stood for a polycrystal. Each was taken in its easiest direction, though a real polycrystal needs the harder ones too."], "members": [{"member": "Σ3 (112)[1-10] symmetric tilt boundary", "r²SCAN": -0.78, "PBEsol": -0.89, "RPBE": -0.78}, {"member": "Σ5 (310)[001] symmetric tilt boundary", "r²SCAN": -1.82, "PBEsol": -2.16, "RPBE": -1.97}, {"member": "Σ3 (111)[1-10] symmetric tilt boundary", "r²SCAN": -1.41, "PBEsol": -1.46, "RPBE": -1.44}, {"member": "Σ9 (114)[1-10] symmetric tilt boundary", "r²SCAN": -2.22, "PBEsol": -2.46, "RPBE": -2.23}, {"member": "Σ5 (210)[001] symmetric tilt boundary", "r²SCAN": -2.18, "PBEsol": -2.41, "RPBE": -2.15}], "agreement": {"margin": 0.05, "all methods": {"on_each_member's_sign": {"agree": 5, "disagree": 0}, "on_each_pair's_order": {"agree": 9, "disagree": 0, "too_close_to_tell": 1}}, "PBEsol against r²SCAN": {"on_each_member's_sign": {"agree": 5, "disagree": 0}, "on_each_pair's_order": {"agree": 9, "disagree": 0, "too_close_to_tell": 1}, "mean_difference": -0.194, "mean_absolute_difference_as_percent_of_the_mean_size": 11.5, "mean_absolute_difference_in_changes_between_members_as_percent_of_their_mean_size": 19.5}, "RPBE against r²SCAN": {"on_each_member's_sign": {"agree": 5, "disagree": 0}, "on_each_pair's_order": {"agree": 9, "disagree": 0, "too_close_to_tell": 1}, "mean_difference": -0.032, "mean_absolute_difference_as_percent_of_the_mean_size": 2.6, "mean_absolute_difference_in_changes_between_members_as_percent_of_their_mean_size": 10.7}}}, {"quantity": "activation energy of that mover's dilute flux in the easiest direction less the perfect crystal's, in eV (with the segregation energy counted)", "methods_and_checks": ["r²SCAN forms and saddles in the DFT code, from a learned potential's search, with the other methods as single points on those structures, scaled to their own lattices. They're at 0 K, with one defect in a small periodic cell. Each activation energy counts from the lowest state in its own cell, so a boundary that binds the mover can have a higher one than the crystal and still carry more. H, B, C, N and O were made to travel only as interstitials. This sort missed its lab check, of activation energies in metals. Differences between guests in one metal were off by 0.41 eV, or 148% of their measured size. Differences between metals' self-diffusion were off by 0.50 eV, or 54% of their measured size. Most guests' measurements are of the triple product, which includes segregation, and were compared with the route's top over the guest in the perfect crystal. The median of three of our higher-energy boundaries stood for a polycrystal. Each was taken in its easiest direction, though a real polycrystal needs the harder ones too."], "members": [{"member": "Σ3 (112)[1-10] symmetric tilt boundary", "r²SCAN": -1.52, "PBEsol": -1.44, "RPBE": -1.34}, {"member": "Σ5 (310)[001] symmetric tilt boundary", "r²SCAN": -4.84, "PBEsol": -4.91, "RPBE": -4.54}, {"member": "Σ3 (111)[1-10] symmetric tilt boundary", "r²SCAN": -4.57, "PBEsol": -4.23, "RPBE": -4.11}, {"member": "Σ9 (114)[1-10] symmetric tilt boundary", "r²SCAN": -5.93, "PBEsol": -5.75, "RPBE": -5.45}, {"member": "Σ5 (210)[001] symmetric tilt boundary", "r²SCAN": -5.79, "PBEsol": -5.56, "RPBE": -5.28}], "agreement": {"margin": 0.05, "all methods": {"on_each_member's_sign": {"agree": 5, "disagree": 0}, "on_each_pair's_order": {"agree": 10, "disagree": 0}}, "PBEsol against r²SCAN": {"on_each_member's_sign": {"agree": 5, "disagree": 0}, "on_each_pair's_order": {"agree": 10, "disagree": 0}, "mean_difference": 0.152, "mean_absolute_difference_as_percent_of_the_mean_size": 4.0, "mean_absolute_difference_in_changes_between_members_as_percent_of_their_mean_size": 9.7}, "RPBE against r²SCAN": {"on_each_member's_sign": {"agree": 5, "disagree": 0}, "on_each_pair's_order": {"agree": 10, "disagree": 0}, "mean_difference": 0.386, "mean_absolute_difference_as_percent_of_the_mean_size": 8.5, "mean_absolute_difference_in_changes_between_members_as_percent_of_their_mean_size": 8.4}}}]}